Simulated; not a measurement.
{"property": "how strain changes a point defect's energies", "host": "monoclinic HfO2", "formula": "HfO2", "defect": "S on a site of O paired with a vacancy of Hf", "symbol": "S_O–v_Hf", "method": "Plane-wave PAW DFT, in a supercell of 144 sites with one k-point away from Γ, Gaussian smearing of 0.01 eV and no symmetry, at 0 K and without vibrations, dispersion or spin–orbit coupling. Each charge starts from its own lowest site, structure and spin, which a search of many sites, rebonded shapes and random moves had found in r²SCAN and HSE06, without strain and with an older build. HSE06 relaxed the atoms to 0.005 eV/Å without strain, and to 0.01 at each strain of the series. DD-r²SCAN and r²SCAN each moved the atoms again, without strain. Each method has its own lattice and elastic constants, and its cutoff's middle is 510 eV in HSE06, 570 eV in DD-r²SCAN and 570 eV in r²SCAN. DD-r²SCAN is a dielectric-dependent global hybrid on r²SCAN, whose 22.0% of exact exchange is the inverse of r²SCAN's optical permittivity. Each relaxed cell was searched for lower electronic states. A strained one starts from the unstrained structure and magnetic order, so another form may come lower under strain. Dipoles come from the stress less the perfect supercell's, averaged over the defect's own symmetry. Charged formation energies have Kumagai and Oba's correction, with r²SCAN's static permittivity and its slope in the strain. Their dipoles take the band edge's own slope, in place of the program's estimated offset.", "known_error": "Against measurements, and as a share of their mean size, HSE06 missed the volumes of 12 dopants in Si, Ge, GaAs and diamond by 20% on average, the pressure shifts of 16 levels in Si, Ge, GaAs and InP by 19%, and the traceless dipoles of 6 defects in Si and diamond by 26%, with every clear sign right. Most of those levels' shifts are largely the band's own. No other host was checked, and so no oxide or nitride.", "definitions": "Strain and stress are positive in tension. The conventional cell's a lies along x and its b in the plane of x and y, and tensors are listed as xx, yy, zz, yz, xz and xy. The elastic dipole is minus the formation energy's slope in the strain, with the atoms' chemical potentials fixed. The relaxation volume is that energy's slope in the pressure, where 1 Å³ is 6.24 meV/GPa. It's the crystal's change of volume at a fixed number of sites. An atom's listed neighbours are only its nearest, and may leave out bonds that are over about a tenth longer. So these volumes and the series leave out the new site that a vacancy's atom may take elsewhere, which its formation volume and enthalpy would include. A charged defect's values depend on where its electrons go, and have the Fermi level tied to the valence band's top unless they name the conduction band. Where a strain splits either edge, dipoles and slopes take its mean, while the series takes the highest valence state and the lowest conduction one. Under biaxial strain the crystal is a film on the named plane with a free face, and under uniaxial stress a bar along the named direction with free sides, both by linear elasticity. The values hold only for the printed form and its copies under the host's symmetry. Any form on an unlike site or along an unlike bond wasn't strained, though it can lie close in energy and have slopes of the other sign.", "notes": ["By the search it can also take the charge -2, 0 and +4, at which it wasn't strained.", "In HSE06 the correction for the charge's images gives +3 Å³ of the relaxation volume of the charge -4, which is less sure for that."], "host_crystal": {"space_group": "P2_1/c", "a_b_c_Å": {"HSE06": [5.127, 5.174, 5.302], "DD-r²SCAN": [5.102, 5.164, 5.274], "r²SCAN": [5.113, 5.182, 5.295]}, "β_in_HSE06_degrees": 99.6, "volume_per_atom_Å3": {"HSE06": 11.56, "DD-r²SCAN": 11.42, "r²SCAN": 11.53}, "bulk_modulus_GPa": {"HSE06": 209, "DD-r²SCAN": 202, "r²SCAN": 195}, "elastic_constants_in_HSE06_GPa": {"C11": 358, "C12": 180, "C13": 107, "C15": 45, "C22": 421, "C23": 174, "C25": -9, "C33": 305, "C35": 2, "C44": 97, "C46": -11, "C55": 101, "C66": 141}, "band_gap_eV": {"HSE06": 5.72, "DD-r²SCAN": 6.59, "r²SCAN": 4.59}, "gap_under_pressure_meV_per_GPa": {"HSE06": 0.4, "DD-r²SCAN": 7.8, "r²SCAN": 5.4}, "dipole_to_add_per_unit_charge_for_the_conduction_band_in_HSE06_eV": [0.9, 1.7, -2.1, 0.0, -2.7, 0.0]}, "states": [{"charge": -4, "net_spin_μB": 0, "structure_in_HSE06": {"point_group_within_0.1_Å": "1", "in_words": "One S has 2 Hf at 2.40 to 2.52 Å and 1 O at 2.77 Å, and lies 0.62 Å from a site of O, which in the perfect crystal has 3 neighbours at a mean 2.08 Å. A site of Hf, which in the perfect crystal has 7 neighbours at a mean 2.15 Å, is empty, with 1 S at 1.67 Å and 6 O at 2.22 to 2.62 Å from its middle. The host's other largest moves are O by 0.70 Å, O by 0.38 Å, O by 0.37 Å and O by 0.31 Å.", "nearest_atoms_Å": ["S 0.41 0.72 -0.10", "O 1.39 -1.93 0.52", "O -1.18 -2.27 -1.46", "Hf 2.50 1.92 -0.27", "O -1.68 -2.39 1.39", "Hf -0.04 1.43 -2.48", "O -2.27 0.56 1.29", "O -1.78 0.50 -1.77", "O 0.14 -0.28 2.64", "O -0.25 0.99 4.82"]}, "Bader_charges_and_volumes_in_HSE06": "S -1.15 e and 24.5 Å³; the perfect host's Hf +2.77 e and 9.8 Å³; the perfect host's O -1.39 e and 12.5 Å³", "elastic_dipole_eV": {"HSE06": [24.0, 13.7, 1.8, -0.6, 3.3, 0.0], "DD-r²SCAN": [25.9, 12.2, 5.6, -0.5, 3.1, -0.1], "r²SCAN": [24.5, 11.8, 4.7, -0.6, 3.2, -0.1]}, "relaxation_volume_Å3": {"HSE06": 8.9, "DD-r²SCAN": 10.9, "r²SCAN": 10.5}, "relaxation_volume_with_the_Fermi_level_at_the_conduction_band_Å3": {"HSE06": 8.7, "DD-r²SCAN": 5.9, "r²SCAN": 7.0}, "slopes_of_the_formation_energy": {"meV_per_%_of_biaxial_strain": {"(0 0 1)": {"HSE06": -350, "DD-r²SCAN": -319, "r²SCAN": -308}}, "meV_per_%_of_strain_under_uniaxial_stress": {"[1 0 0]": {"HSE06": -170, "DD-r²SCAN": -190, "r²SCAN": -178}}}}], "agreement_of_the_methods": "Each of the defect's volumes and slopes has 3 methods. Of the 4 that aren't close to zero, they agree on every sign, and their range is a median 15% of the largest size.", "series_in_HSE06": {"hydrostatic_pressure": {"volume_change_%": [-1.5, 0.0, 1.5], "pressure_GPa": [3.05, 0.0, -3.16], "band_gap_eV": [5.732, 5.718, 5.723], "charge_-4": {"change_in_formation_energy_meV": [171, 0, -154], "mean_distance_from_S_to_its_2_nearest_Hf_Å": [2.475, 2.463, 2.451], "mean_distance_from_an_empty_site_of_Hf_to_its_neighbours_Å": [2.336, 2.351, 2.368]}}, "biaxial_strain_on_(0 0 1)": {"strain_%": [-2.0, -1.0, 0.0, 1.0, 2.0], "stress_GPa": [-8.91, -4.41, 0.0, 4.24, 8.28], "volume_change_per_unit_strain": 1.08, "band_gap_eV": [5.882, 5.782, 5.718, 5.67, 5.63], "rise_of_the_valence_top_beyond_its_mean_slope_meV": [-37, -8, 0, -7, -28], "charge_-4": {"change_in_formation_energy_meV": [726, 346, 0, -343, -693], "mean_distance_from_S_to_its_2_nearest_Hf_Å": [2.458, 2.46, 2.463, 2.468, 2.475], "mean_distance_from_an_empty_site_of_Hf_to_its_neighbours_Å": [2.318, 2.334, 2.351, 2.37, 2.39]}}, "uniaxial_stress_along_[1 0 0]": {"strain_%": [-1.0, 0.0, 1.0], "stress_GPa": [-2.48, 0.0, 2.59], "volume_change_per_unit_strain": 0.49, "band_gap_eV": [5.737, 5.718, 5.7], "charge_-4": {"change_in_formation_energy_meV": [157, 0, -170], "mean_distance_from_S_to_its_2_nearest_Hf_Å": [2.47, 2.463, 2.456], "mean_distance_from_an_empty_site_of_Hf_to_its_neighbours_Å": [2.348, 2.351, 2.356]}}}, "run_times": ["HSE06 relaxation and search for lower states of the perfect supercell, in the DFT code (144 atoms): 42 s on one H200.", "HSE06 relaxation and search for lower states, in the DFT code (143 atoms): 55 s on one H100.", "HSE06 relaxations and searches for lower states under strain of the perfect supercell, in the DFT code, 2 runs (144 atoms): 76 to 92 s each on one H200.", "HSE06 relaxations and searches for lower states under strain of the perfect supercell, in the DFT code (144 atoms): 138 s on one H100.", "HSE06 relaxations and searches for lower states under strain, in the DFT code (143 atoms): 286 s on one H100.", "DD-r²SCAN relaxation and search for lower states of the perfect supercell, in the DFT code (144 atoms): 56 s on one H200.", "DD-r²SCAN relaxation and search for lower states, in the DFT code (143 atoms): 105 s on one H100.", "r²SCAN relaxation and search for lower states of the perfect supercell, in the DFT code (144 atoms): 178 s on 16 vCPUs (AMD EPYC).", "r²SCAN relaxation and search for lower states, in the DFT code (143 atoms): 277 s on 16 vCPUs (Intel Xeon 6975P-C)."]}